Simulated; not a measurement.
{"formula": "Na5CmO4", "space_group": "Immm", "property": "effective masses", "method": {"name": "r²SCAN without spin–orbit coupling or phonons, as the bare bands' conductivity masses, averaged over each edge's carriers at 300 K", "program": "The DFT code and BoltzTraP2 26.3.1"}, "notes": ["A carrier's mass is the harmonic mean over directions.", "The distance to the next band is the least at one k-point, among the states within 0.1 eV of the edge.", "The moments are held in their order, which a real crystal may have lost at 300 K. Another order, even of nearly the same energy, can halve or double a heavy mass.", "Values are capped at 50 mₑ. A heavier mass is only rough, and the interpolation's noise can make it far too light.", "In reality an actinide's 5f bands are much changed by spin–orbit coupling and by correlation, which are left out, so the figures for any edge that is made of them are only a rough guide.", "The remaining notes are on the crystal's structure and ground state.", "Nearly all the compounds of Cm from which the hull is built are copies of like elements' compounds, so a missing competing phase is likelier than usual.", "The gap in r²SCAN is typically 20 to 30% too narrow, by our tests.", "With spin–orbit coupling a gap in r²SCAN is usually too narrow, so it needn't be nearer the real one than the gap without.", "r²SCAN can choose the wrong magnetic order, or give one to a crystal that really has none."], "caution": "Some of these results are doubtful; see the notes after them.", "structure": {"cell": {"a": 3.591, "b": 6.382, "c": 12.965}, "sites": [["Na", "2a", 0, 0, 0], ["Na", "8l", 0, 0.2347, 0.3251], ["Cm", "2d", 0.5, 0, 0.5], ["O", "4h", 0, 0.2451, 0.5], ["O", "4j", 0.5, 0, 0.3104]], "relaxed_in": "r²SCAN", "starting_structure": "a guess, made by putting other elements into another crystal's structure, with its cell estimated from like compounds, by learned potentials and a fit to DFT's volumes"}, "values": {"electron_mass_mₑ": 0.39, "electron_masses_by_direction_mₑ": {"along c": 0.36, "along a": 0.4, "along b": 0.42}, "electron_density_of_states_mass_mₑ": 0.38, "effective_density_of_conduction_states_at_300_K_per_cm3": 5.9e+18, "distance_to_the_next_conduction_band_of_its_spin_eV": 1.9, "hole_mass_mₑ": 5.7, "hole_masses_by_direction_mₑ": {"along a": 2.6, "along b": 7.5, "along c": "over 50"}, "hole_density_of_states_mass_mₑ": 12, "effective_density_of_valence_states_at_300_K_per_cm3": 1.1e+21, "distance_to_the_next_valence_band_of_its_spin_eV": 0.1}, "ground_state": {"method": "r²SCAN", "program": "dft", "energy_above_hull_meV_per_atom": 45, "magnetic_order": "antiferromagnetic"}, "notes_on_the_results": {"notes": ["Holes: 2.58 mₑ along a, 7.46 along b and 370 along c, with a harmonic mean of 5.71. Their density-of-states mass, with all bands and valleys, is 12.5 mₑ. At the edge's own wavevector, the next band of its spin lies 0.20 eV lower. Among the states within 0.1 eV of the edge, that vertical distance falls to about 0.10 eV.", "The gap of these bands, 1.44 eV, is well under HSE06's, 2.64, so their edges may be other states than the real ones, or have other shapes.", "The magnetic cell is twice as large as the crystal's primitive cell. That folds the bands, so the next band can be the same one, brought from another wavevector."], "on_the_method": {"known_error": "We have no test on magnets or on bands as narrow as its holes', whose masses depend strongly on the functional, and whose real carriers often hop as small polarons."}}, "run_times": {"this_property": ["r²SCAN single point with band energies, 7 runs (20 atoms, 162 k-points, spin-polarised): from 25 s (bands at 1 k-point) to 1.7 min (bands at 284 k-points) on 16 vCPUs (Intel Xeon), summing to 8.0 min.", "BoltzTraP2, band interpolation and Boltzmann transport (20 atoms, 8 bands, 586 irreducible k-points): 24 s on 4 vCPUs (Intel Xeon).", "Together these used 2.2 vCPU-hours."]}}